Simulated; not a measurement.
{"material": "P-3m1 AgScSe₂(10-10) on P2₁/c GeS₂(001)", "family": "junctions of semiconductors and insulators", "design": {"substrate": "GeS2", "film": "AgScSe2", "fit": 1}, "method": "One abrupt interface between two stoichiometric slabs in vacuum, at 0 K, with the film strained to the substrate. Indices are on the axes of each space group's standard setting. Each crystal was relaxed beforehand in r²SCAN+rVV10 in VASP. The learned potential PET-MAD ranked its faces and endings, and with D3 chose the arrangement, and but for magnetic metals and some other magnets set the film's thinning and inner displacements and each slab's far face, which DFT holds as they are. r²SCAN+rVV10 in our DFT code (PAW, 480 eV, dipole correction) relaxed up to 6 Å on each side of the interface, and the same atoms of each slab alone, for up to three pairs of endings. The values are those of the pair with the highest work of separation less the cost of its two cuts, which is the potential's less what the bare slabs gain in DFT. Band edges are those of the unstrained bulk crystals in HSE06, plus any spin–orbit shift from r²SCAN in VASP, lined up by the atoms' potentials in each slab's middle, and followed to the interface along any field there.", "check_against_measurements": {"summary": "The valence offsets were compared with published measurements on 103 pairs, whatever face was measured, and the conduction offsets on 40, many of them derived from measured gaps. They were 0.91 and 0.93 eV off (root mean square). Half of the valence offsets were within 0.38 eV, but 19 missed by over 1 eV, and the worst by 3.9 eV. Sorted afterwards, those with a face that is said to be made neutral by a partly filled plane, or with a warning of a field, did no better than predicting no change, and those with a gap of over 6 eV were about 1.2 eV off. The work and the dipole are unchecked. About a fifth of the library was added after this comparison: most of its magnets, ordered alloys and semimetals, every crystal of over 24 atoms, and those with Pr, Nd or a noble gas.", "properties": {"valence offset": {"bar": "missed, with a mean error in a change of 0.92 eV, against a bar of 0.35 and 1.76 for predicting no change", "least_change_taken_as_resolved": "0.95 eV"}, "conduction offset": {"bar": "missed, with a mean error in a change of 0.70 eV, against a bar of 0.35 and 1.42 for predicting no change", "least_change_taken_as_resolved": "0.95 eV"}}}, "warnings": ["Only those faces of GeS₂ that have small cells were tried, so it may have one of lower energy.", "Nothing tests how far the two crystals would react in time, or whether this interface could be grown. Other faces, endings or oxygen contents can give very different values."], "substrate": {"formula": "GeS2", "space_group": "P2_1/c", "lattice_lengths_A": [6.717, 16.117, 11.461], "face": "(001)", "cells_in_the_ending": 1, "outer_planes_before_relaxing": "S₅, S at 0.5 Å, Ge₄S₂ at 1.3 Å, Ge₄S₂ at 2.2 Å", "on_the_relaxed_bare_face": "each element's outermost atom lies at a depth of 0.0 Å for S and 1.3 Å for Ge", "hse06_gap_eV": 3.46, "r2scan_rvv10_gap_without_spin_orbit_coupling_eV": 2.72, "spin_orbit_coupling_included": true, "bare_ionisation_energy_eV": 7.13, "bare_electron_affinity_eV": 3.67}, "film": {"formula": "AgScSe2", "space_group": "P-3m1", "lattice_lengths_A": [3.885, 3.885, 6.591], "face": "(10-10)", "cells_in_the_ending": 1, "outer_planes_before_relaxing": "Se, AgSc at 1.1 Å, Se at 2.2 Å", "on_the_relaxed_bare_face": "each element's outermost atom lies at a depth of 0.0 Å for Se, 1.1 Å for Sc and 1.2 Å for Ag", "note": "The lattice lengths are the unstrained crystal's, and the bare levels the strained film's.", "hse06_gap_eV": 1.35, "r2scan_rvv10_gap_without_spin_orbit_coupling_eV": 0.91, "spin_orbit_coupling_included": true, "bare_ionisation_energy_eV": 5.73, "bare_electron_affinity_eV": 4.38}, "fit": "4 cells of AgScSe₂(10-10) on 1 of GeS₂(001), with [0001] along [100], in 108.3 Å² and 208 atoms; the film is strained by +3.7% and +1.9% in the plane and −2.3% along its normal", "values": {"valence_offset_eV": 1.92, "conduction_offset_eV": -0.19, "work_of_separation_J_per_m2": 0.22, "shortest_distance_across_A": 3.09, "interface_dipole_eV": 0.52, "alignment": "straddling (type I), with the lower conduction edge in AgScSe₂ and the higher valence edge in AgScSe₂"}, "standard_errors": {}, "definitions": {"valence_offset_eV": "The film's valence edge less the substrate's.", "conduction_offset_eV": "The film's conduction edge less the substrate's.", "work_of_separation_J_per_m2": "The energy to part the interface into two relaxed slabs, with the film still strained.", "shortest_distance_across_A": "The shortest distance between an atom of the substrate and one of the film.", "interface_dipole_eV": "How far joining raises the film's levels against the substrate's, from where a common vacuum level puts them."}, "search": ["the learned potential PET-MAD, with D3's dispersion, relaxed 32 placings, and has a work of separation of 0.27 J/m² for this one", "GeS₂ ends, before relaxing and in one cell of its face, in S₅, S at 0.5 Å, Ge₄S₂ at 1.3 Å, Ge₄S₂ at 2.2 Å", "AgScSe₂ ends, before relaxing and in one cell of its face, in Se, AgSc at 1.1 Å, Se at 2.2 Å"], "other_endings": [], "bonding": "shortest distance across 3.09 Å (Sc–S, the film's atom first); contacts within 1.17 times their covalent radii and 0.7 Å of both atoms' shortest: Sc–S 1.8 per nm² at 3.09–3.14 Å", "structure": {"cell_A": [[6.717, 0.0, 0.0], [0.0, 16.117, 0.0], [0.0, 0.0, 57.6]], "symbols": "S S S S S S S Ge S Ge Ge Ge Ge Ge Ge S Ge S S S S S S S S S S S S S S Ge S Ge Ge Ge Ge Ge Ge S Ge S S S S S S S S S S S S S S Ge S Ge Ge Ge Ge Ge Ge S Ge S S S S S S S S S S S S S S Ge S Ge Ge Ge Ge Ge Ge S Ge S S S S S S S Se Ag Sc Se Se Ag Sc Se Se Ag Sc Se Se Ag Sc Se Se Ag Sc Se Se Ag Sc Se Se Ag Sc Se Se Ag Sc Se Se Ag Sc Se Se Ag Sc Se Se Ag Sc Se Se Ag Sc Se Se Ag Sc Se Se Ag Sc Se Se Ag Sc Se Se Ag Sc Se Se Ag Sc Se Se Ag Sc Se Se Ag Sc Se Se Ag Sc Se Se Ag Sc Se Se Ag Sc Se Se Ag Sc Se Se Ag Sc Se Se Ag Sc Se Se Ag Sc Se Se Ag Sc Se Se Ag Sc Se", "substrate_atoms": 96, "positions_from_the_learned_potential_A": [[4.19, 5.24, 6.53], [0.81, 5.28, 6.54], [2.17, 1.76, 6.68], [5.54, 8.61, 6.81], [1.5, 14.32, 6.89], [4.84, 12.15, 6.96], [4.79, 15.66, 7.8], [2.59, 16.02, 7.84], [1.43, 10.85, 7.87], [2.5, 5.55, 7.94], [5.95, 10.47, 7.94], [5.85, 4.9, 7.95], [1.46, 12.94, 8.62], [1.34, 2.41, 8.66], [4.8, 13.6, 8.64], [5.87, 2.81, 8.72], [4.72, 7.97, 8.79], [2.52, 7.59, 8.83], [2.47, 4.09, 9.6], [5.81, 6.24, 9.72], [1.76, 0.55, 9.81], [5.15, 9.83, 9.93], [6.5, 13.31, 10.03], [3.11, 13.29, 10.05], [4.13, 2.71, 12.32], [0.73, 2.72, 12.34], [2.06, 6.24, 12.42], [5.47, 15.53, 12.6], [1.42, 9.82, 12.61], [4.75, 11.99, 12.77], [4.7, 8.47, 13.5], [2.5, 8.1, 13.56], [1.36, 13.26, 13.66], [2.43, 2.44, 13.73], [5.88, 13.65, 13.74], [5.77, 3.1, 13.76], [1.38, 11.16, 14.38], [1.26, 5.59, 14.4], [4.72, 10.5, 14.41], [5.79, 5.2, 14.48], [4.64, 0.04, 14.58], [2.45, 0.41, 14.63], [2.4, 3.93, 15.36], [5.72, 1.76, 15.52], [1.68, 7.47, 15.54], [5.08, 14.3, 15.72], [6.42, 10.77, 15.8], [3.02, 10.77, 15.82], [4.04, 5.35, 18.05], [0.64, 5.34, 18.07], [1.98, 1.82, 18.15], [5.38, 8.65, 18.33], [1.33, 14.36, 18.34], [4.66, 12.19, 18.5], [4.61, 15.71, 19.23], [2.42, 16.08, 19.29], [1.27, 10.92, 19.39], [2.34, 5.62, 19.46], [5.8, 10.52, 19.47], [5.68, 4.96, 19.49], [1.29, 13.01, 20.11], [1.18, 2.46, 20.13], [4.63, 13.68, 20.14], [5.7, 2.86, 20.21], [4.56, 8.02, 20.31], [2.36, 7.65, 20.36], [2.31, 4.13, 21.09], [5.64, 6.3, 21.25], [1.59, 0.59, 21.27], [5.0, 9.88, 21.45], [6.33, 13.4, 21.53], [2.93, 13.41, 21.55], [3.98, 2.57, 23.68], [0.5, 2.58, 23.77], [1.84, 6.25, 23.68], [5.47, 15.49, 24.47], [1.14, 9.9, 24.21], [4.5, 12.15, 24.54], [4.46, 8.52, 24.7], [2.28, 8.07, 24.87], [1.16, 13.17, 25.67], [2.26, 2.35, 25.06], [5.73, 13.64, 25.65], [5.54, 3.13, 25.14], [1.13, 11.0, 26.13], [1.13, 5.52, 25.68], [4.46, 10.39, 25.87], [5.63, 5.23, 25.78], [4.42, 0.12, 26.29], [2.24, 0.33, 26.01], [2.29, 3.87, 26.65], [5.4, 1.96, 27.07], [1.63, 7.32, 26.86], [4.8, 14.44, 27.62], [6.09, 10.39, 27.38], [2.86, 10.51, 27.41], [3.92, 12.74, 51.07], [2.23, 10.73, 49.83], [5.25, 10.73, 50.0], [0.34, 12.74, 49.12], [4.05, 10.72, 47.69], [2.19, 12.74, 46.81], [5.66, 12.74, 46.77], [0.49, 10.73, 45.69], [4.12, 12.71, 44.56], [2.31, 10.72, 43.48], [5.66, 10.72, 43.48], [0.49, 12.75, 42.4], [4.12, 10.7, 41.27], [2.31, 12.73, 40.19], [5.66, 12.73, 40.19], [0.49, 14.76, 39.12], [4.12, 12.71, 37.98], [2.31, 10.72, 36.91], [5.66, 10.72, 36.91], [0.49, 12.75, 35.83], [4.12, 10.7, 34.7], [2.44, 12.76, 33.51], [5.7, 12.74, 33.61], [0.55, 14.75, 32.65], [4.4, 12.72, 31.23], [2.55, 10.78, 30.61], [6.19, 10.73, 30.37], [0.94, 12.75, 29.44], [3.92, 0.65, 51.07], [2.23, 14.76, 49.83], [5.25, 14.76, 50.0], [0.34, 0.65, 49.12], [4.05, 14.75, 47.69], [2.19, 0.65, 46.81], [5.66, 0.65, 46.77], [0.49, 14.76, 45.69], [4.12, 0.62, 44.56], [2.31, 14.74, 43.48], [5.66, 14.75, 43.48], [0.49, 0.66, 42.4], [4.12, 14.73, 41.27], [2.31, 0.64, 40.19], [5.66, 0.64, 40.19], [0.49, 2.67, 39.12], [4.12, 0.62, 37.98], [2.31, 14.74, 36.91], [5.66, 14.75, 36.91], [0.49, 0.66, 35.83], [4.12, 14.73, 34.7], [2.41, 0.6, 33.52], [5.69, 0.62, 33.6], [0.54, 2.64, 32.66], [4.34, 0.62, 31.21], [2.53, 14.76, 30.51], [6.15, 14.75, 30.21], [0.91, 0.65, 29.4], [3.92, 4.68, 51.07], [2.23, 2.67, 49.83], [5.25, 2.67, 50.0], [0.34, 4.68, 49.12], [4.05, 2.66, 47.69], [2.19, 4.68, 46.81], [5.66, 4.68, 46.77], [0.49, 2.67, 45.69], [4.12, 4.65, 44.56], [2.31, 2.66, 43.48], [5.66, 2.66, 43.48], [0.49, 4.69, 42.4], [4.12, 2.64, 41.27], [2.31, 4.67, 40.19], [5.66, 4.67, 40.19], [0.49, 6.7, 39.12], [4.12, 4.65, 37.98], [2.31, 2.66, 36.91], [5.66, 2.66, 36.91], [0.49, 4.69, 35.83], [4.12, 2.64, 34.7], [2.43, 4.6, 33.54], [5.66, 4.64, 33.64], [0.57, 6.64, 32.79], [4.27, 4.65, 31.27], [2.44, 2.69, 30.51], [6.1, 2.6, 30.31], [0.65, 4.7, 29.4], [3.92, 8.71, 51.07], [2.23, 6.7, 49.83], [5.25, 6.7, 50.0], [0.34, 8.71, 49.12], [4.05, 6.69, 47.69], [2.19, 8.71, 46.81], [5.66, 8.71, 46.77], [0.49, 6.7, 45.69], [4.12, 8.68, 44.56], [2.31, 6.69, 43.48], [5.66, 6.69, 43.48], [0.49, 8.72, 42.4], [4.12, 6.67, 41.27], [2.31, 8.7, 40.19], [5.66, 8.7, 40.19], [0.49, 10.73, 39.12], [4.12, 8.68, 37.98], [2.31, 6.69, 36.91], [5.66, 6.69, 36.91], [0.49, 8.72, 35.83], [4.12, 6.67, 34.7], [2.44, 8.69, 33.54], [5.69, 8.72, 33.63], [0.59, 10.74, 32.74], [4.37, 8.73, 31.26], [2.48, 6.57, 30.62], [6.1, 6.7, 30.51], [0.94, 8.64, 29.72]], "relaxed_positions_A": [[4.19, 5.24, 6.53], [0.81, 5.28, 6.54], [2.17, 1.76, 6.68], [5.54, 8.61, 6.81], [1.5, 14.32, 6.89], [4.84, 12.15, 6.96], [4.79, 15.66, 7.8], [2.59, 16.02, 7.84], [1.43, 10.85, 7.87], [2.5, 5.55, 7.94], [5.95, 10.47, 7.94], [5.85, 4.9, 7.95], [1.46, 12.94, 8.62], [1.34, 2.41, 8.66], [4.8, 13.6, 8.64], [5.87, 2.81, 8.72], [4.72, 7.97, 8.79], [2.52, 7.59, 8.83], [2.47, 4.09, 9.6], [5.81, 6.24, 9.72], [1.76, 0.55, 9.81], [5.15, 9.83, 9.93], [6.5, 13.31, 10.03], [3.11, 13.29, 10.05], [4.13, 2.71, 12.32], [0.73, 2.72, 12.34], [2.06, 6.24, 12.42], [5.47, 15.53, 12.6], [1.42, 9.82, 12.61], [4.75, 11.99, 12.77], [4.7, 8.47, 13.5], [2.5, 8.1, 13.56], [1.36, 13.26, 13.66], [2.43, 2.44, 13.73], [5.88, 13.65, 13.74], [5.77, 3.1, 13.76], [1.38, 11.16, 14.38], [1.26, 5.59, 14.4], [4.72, 10.5, 14.41], [5.79, 5.2, 14.48], [4.64, 0.04, 14.58], [2.45, 0.41, 14.63], [2.4, 3.93, 15.36], [5.72, 1.76, 15.52], [1.68, 7.47, 15.54], [5.08, 14.3, 15.72], [6.42, 10.77, 15.8], [3.02, 10.77, 15.82], [4.04, 5.35, 18.05], [0.64, 5.34, 18.07], [1.98, 1.82, 18.15], [5.38, 8.65, 18.33], [1.33, 14.36, 18.34], [4.66, 12.19, 18.5], [4.61, 15.71, 19.23], [2.42, 16.08, 19.29], [1.27, 10.92, 19.39], [2.34, 5.62, 19.46], [5.8, 10.52, 19.47], [5.68, 4.96, 19.49], [1.29, 13.01, 20.11], [1.18, 2.46, 20.13], [4.63, 13.68, 20.14], [5.7, 2.86, 20.21], [4.56, 8.02, 20.31], [2.36, 7.65, 20.36], [2.31, 4.13, 21.09], [5.64, 6.3, 21.25], [1.59, 0.59, 21.27], [5.0, 9.88, 21.45], [6.33, 13.4, 21.53], [2.93, 13.41, 21.55], [3.95, 2.56, 23.64], [0.49, 2.58, 23.72], [1.84, 6.2, 23.69], [5.47, 15.46, 24.41], [1.14, 9.85, 24.17], [4.48, 12.14, 24.5], [4.44, 8.49, 24.66], [2.27, 8.03, 24.86], [1.14, 13.13, 25.62], [2.24, 2.33, 25.04], [5.71, 13.62, 25.62], [5.53, 3.09, 25.1], [1.11, 10.96, 26.1], [1.12, 5.49, 25.7], [4.45, 10.37, 25.84], [5.62, 5.21, 25.74], [4.42, 0.09, 26.24], [2.24, 0.31, 25.97], [2.24, 3.81, 26.66], [5.42, 1.92, 27.01], [1.62, 7.3, 26.86], [4.77, 14.41, 27.56], [6.08, 10.34, 27.34], [2.84, 10.46, 27.38], [3.93, 12.76, 51.1], [2.24, 10.75, 49.86], [5.26, 10.75, 50.03], [0.35, 12.76, 49.15], [4.06, 10.75, 47.72], [2.2, 12.77, 46.84], [5.67, 12.76, 46.8], [0.5, 10.75, 45.72], [4.13, 12.73, 44.59], [2.32, 10.74, 43.51], [5.67, 10.74, 43.51], [0.5, 12.77, 42.43], [4.13, 10.72, 41.3], [2.32, 12.75, 40.22], [5.67, 12.75, 40.22], [0.5, 14.78, 39.15], [4.13, 12.73, 38.01], [2.32, 10.74, 36.94], [5.67, 10.74, 36.94], [0.5, 12.77, 35.86], [4.13, 10.72, 34.73], [2.48, 12.77, 33.45], [5.71, 12.76, 33.67], [0.58, 14.77, 32.69], [4.41, 12.76, 31.26], [2.57, 10.8, 30.66], [6.19, 10.75, 30.45], [0.91, 12.76, 29.45], [3.93, 0.67, 51.1], [2.24, 14.78, 49.86], [5.26, 14.78, 50.03], [0.35, 0.67, 49.15], [4.06, 14.78, 47.72], [2.2, 0.68, 46.84], [5.67, 0.67, 46.8], [0.5, 14.78, 45.72], [4.13, 0.65, 44.59], [2.32, 14.77, 43.51], [5.67, 14.77, 43.51], [0.5, 0.68, 42.43], [4.13, 14.75, 41.3], [2.32, 0.66, 40.22], [5.67, 0.66, 40.22], [0.5, 2.69, 39.15], [4.13, 0.65, 38.01], [2.32, 14.77, 36.94], [5.67, 14.77, 36.94], [0.5, 0.68, 35.86], [4.13, 14.75, 34.73], [2.46, 0.62, 33.46], [5.71, 0.63, 33.66], [0.58, 2.67, 32.72], [4.36, 0.65, 31.24], [2.54, 14.77, 30.53], [6.16, 14.77, 30.29], [0.88, 0.69, 29.42], [3.93, 4.7, 51.1], [2.24, 2.69, 49.86], [5.26, 2.69, 50.03], [0.35, 4.7, 49.15], [4.06, 2.69, 47.72], [2.2, 4.71, 46.84], [5.67, 4.7, 46.8], [0.5, 2.69, 45.72], [4.13, 4.67, 44.59], [2.32, 2.68, 43.51], [5.67, 2.68, 43.51], [0.5, 4.71, 42.43], [4.13, 2.66, 41.3], [2.32, 4.69, 40.22], [5.67, 4.69, 40.22], [0.5, 6.72, 39.15], [4.13, 4.67, 38.01], [2.32, 2.68, 36.94], [5.67, 2.68, 36.94], [0.5, 4.71, 35.86], [4.13, 2.66, 34.73], [2.46, 4.64, 33.52], [5.68, 4.67, 33.7], [0.58, 6.67, 32.82], [4.3, 4.67, 31.3], [2.48, 2.68, 30.55], [6.12, 2.65, 30.41], [0.68, 4.74, 29.42], [3.93, 8.73, 51.1], [2.24, 6.72, 49.86], [5.26, 6.72, 50.03], [0.35, 8.73, 49.15], [4.06, 6.72, 47.72], [2.2, 8.74, 46.84], [5.67, 8.73, 46.8], [0.5, 6.72, 45.72], [4.13, 8.7, 44.59], [2.32, 6.71, 43.51], [5.67, 6.71, 43.51], [0.5, 8.74, 42.43], [4.13, 6.69, 41.3], [2.32, 8.72, 40.22], [5.67, 8.72, 40.22], [0.5, 10.75, 39.15], [4.13, 8.7, 38.01], [2.32, 6.71, 36.94], [5.67, 6.71, 36.94], [0.5, 8.74, 35.86], [4.13, 6.69, 34.73], [2.47, 8.7, 33.49], [5.69, 8.73, 33.7], [0.61, 10.76, 32.79], [4.36, 8.74, 31.3], [2.5, 6.62, 30.67], [6.1, 6.72, 30.54], [0.91, 8.68, 29.73]], "largest_force_eV_per_A": 0.032}, "run_times": ["structure search with the learned potential PET-MAD and D3 (208 atoms): 513 s on 16 vCPUs (AMD EPYC).", "r²SCAN+rVV10 potentials and edges of a bulk crystal in our DFT code, 2 runs (4 to 48 atoms): 3 to 17 s each on 16 vCPUs (AMD EPYC).", "HSE06 band edges of a bulk crystal in our DFT code (48 atoms): 70 s on 60 vCPUs (Intel Xeon).", "HSE06 band edges of a bulk crystal in our DFT code (4 atoms): 14 s on 16 vCPUs (AMD EPYC).", "r²SCAN+rVV10 relaxation of a slab in our DFT code (208 atoms): 574 s on 60 vCPUs (Intel Xeon).", "r²SCAN+rVV10 single point of a slab in our DFT code (208 atoms): 185 s on 60 vCPUs (Intel Xeon).", "r²SCAN+rVV10 relaxation of a slab in our DFT code, 2 runs (96 to 112 atoms): 90 to 344 s each on 16 vCPUs (Intel Xeon).", "r²SCAN+rVV10 single point of a slab in our DFT code, 2 runs (96 to 112 atoms): 70 to 107 s each on 16 vCPUs (Intel Xeon)."]}